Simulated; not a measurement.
{"series": "The 180° wall on (10-10), the zigzag inversion boundary IDB*, in AlN, with Hf in place of Al, with a charge of +1, at (0.333, 0.667, 0) of the non-polar parent's cell", "what_changes": "the biaxial strain", "about": "These values are gathered from the members' own records, and the series may have further members that aren't given here. A pair of members is compared in the methods that have both. The methods disagree on it if two put it in opposite orders, each by more than any stated margin, and it's otherwise too close to tell if one is within that margin. Signs are counted likewise. A percentage is null where the mean size is within the margin. Agreement between methods doesn't show that they're right.", "quantities": [{"quantity": "the defect's binding energy to the wall, in eV", "methods_and_checks": ["Plane-wave PAW DFT at 0 K in the DFT code. The structures are r²SCAN+rVV10's, and the other methods are single points on those, scaled to their own lattices. No measured binding energy was found. In cells of 1.5 to 2.25 times the area, those of 54 cases in wurtzites changed on average by 7% of their mean size (one more took another form), three in PbTiO₃ by 27% and nine in HfO₂ by 23%."], "members": [{"member": "−2%", "r²SCAN+rVV10": 0.013, "r²SCAN": 0.013, "PBEsol": 0.023, "LDA": 0.02, "HSE06": 0.02}, {"member": "0%", "r²SCAN+rVV10": 0.022, "r²SCAN": 0.023, "PBEsol": 0.035, "LDA": 0.032, "HSE06": 0.03}, {"member": "+2%", "r²SCAN+rVV10": 0.067, "r²SCAN": 0.062, "PBEsol": 0.074, "LDA": 0.08, "HSE06": 0.079}, {"member": "+4%", "r²SCAN+rVV10": 0.114, "r²SCAN": 0.109, "PBEsol": 0.116, "LDA": 0.122, "HSE06": 0.123}], "agreement": {"margin": 0.02, "all methods": {"on_each_member's_sign": {"agree": 3, "disagree": 0, "too_close_to_tell": 1}, "on_each_pair's_order": {"agree": 5, "disagree": 0, "too_close_to_tell": 1}}, "r²SCAN against r²SCAN+rVV10": {"on_each_member's_sign": {"agree": 3, "disagree": 0, "too_close_to_tell": 1}, "on_each_pair's_order": {"agree": 5, "disagree": 0, "too_close_to_tell": 1}, "mean_difference": -0.00225, "mean_absolute_difference_as_percent_of_the_mean_size": 5.1, "mean_absolute_difference_in_changes_between_members_as_percent_of_their_mean_size": 6.6}, "PBEsol against r²SCAN+rVV10": {"on_each_member's_sign": {"agree": 3, "disagree": 0, "too_close_to_tell": 1}, "on_each_pair's_order": {"agree": 5, "disagree": 0, "too_close_to_tell": 1}, "mean_difference": 0.008, "mean_absolute_difference_as_percent_of_the_mean_size": 14.8, "mean_absolute_difference_in_changes_between_members_as_percent_of_their_mean_size": 10.3}, "LDA against r²SCAN+rVV10": {"on_each_member's_sign": {"agree": 3, "disagree": 0, "too_close_to_tell": 1}, "on_each_pair's_order": {"agree": 5, "disagree": 0, "too_close_to_tell": 1}, "mean_difference": 0.0095, "mean_absolute_difference_as_percent_of_the_mean_size": 17.6, "mean_absolute_difference_in_changes_between_members_as_percent_of_their_mean_size": 5.7}, "HSE06 against r²SCAN+rVV10": {"on_each_member's_sign": {"agree": 3, "disagree": 0, "too_close_to_tell": 1}, "on_each_pair's_order": {"agree": 5, "disagree": 0, "too_close_to_tell": 1}, "mean_difference": 0.009, "mean_absolute_difference_as_percent_of_the_mean_size": 16.7, "mean_absolute_difference_in_changes_between_members_as_percent_of_their_mean_size": 4.6}}}, {"quantity": "the barrier of the step through the defect, as the mean of its two directions, less the clean wall's, in eV", "methods_and_checks": ["Plane-wave PAW DFT at 0 K in the DFT code. The structures are r²SCAN+rVV10's, and the other methods are single points on those, scaled to their own lattices. These barriers are for a periodic cell, and none has been checked against a measurement. In AlN eight defects' effects on one changed by 100% of their mean size, on average, in a cell of twice the area. The wall was held flat, so that all the rows of atoms in one plane reverse together. A wall that moves row by row meets lower barriers."], "members": [{"member": "−2%", "r²SCAN+rVV10": -0.245, "r²SCAN": -0.25, "PBEsol": -0.254, "LDA": -0.265, "HSE06": -0.26}, {"member": "0%", "r²SCAN+rVV10": -0.238, "r²SCAN": -0.241, "PBEsol": -0.239, "LDA": -0.247, "HSE06": -0.249}, {"member": "+2%", "r²SCAN+rVV10": -0.231, "r²SCAN": -0.234, "PBEsol": -0.226, "LDA": -0.232, "HSE06": -0.239}, {"member": "+4%", "r²SCAN+rVV10": -0.219, "r²SCAN": -0.222, "PBEsol": -0.208, "LDA": -0.213, "HSE06": -0.225}], "agreement": {"margin": 0.02, "all methods": {"on_each_member's_sign": {"agree": 4, "disagree": 0}, "on_each_pair's_order": {"agree": 1, "disagree": 0, "too_close_to_tell": 5}}, "r²SCAN against r²SCAN+rVV10": {"on_each_member's_sign": {"agree": 4, "disagree": 0}, "on_each_pair's_order": {"agree": 1, "disagree": 0, "too_close_to_tell": 5}, "mean_difference": -0.0035, "mean_absolute_difference_as_percent_of_the_mean_size": 1.5, "mean_absolute_difference_in_changes_between_members_as_percent_of_their_mean_size": null}, "PBEsol against r²SCAN+rVV10": {"on_each_member's_sign": {"agree": 4, "disagree": 0}, "on_each_pair's_order": {"agree": 1, "disagree": 0, "too_close_to_tell": 5}, "mean_difference": 0.0015, "mean_absolute_difference_as_percent_of_the_mean_size": 2.8, "mean_absolute_difference_in_changes_between_members_as_percent_of_their_mean_size": null}, "LDA against r²SCAN+rVV10": {"on_each_member's_sign": {"agree": 4, "disagree": 0}, "on_each_pair's_order": {"agree": 1, "disagree": 0, "too_close_to_tell": 5}, "mean_difference": -0.006, "mean_absolute_difference_as_percent_of_the_mean_size": 3.9, "mean_absolute_difference_in_changes_between_members_as_percent_of_their_mean_size": null}, "HSE06 against r²SCAN+rVV10": {"on_each_member's_sign": {"agree": 4, "disagree": 0}, "on_each_pair's_order": {"agree": 1, "disagree": 0, "too_close_to_tell": 5}, "mean_difference": -0.01, "mean_absolute_difference_as_percent_of_the_mean_size": 4.3, "mean_absolute_difference_in_changes_between_members_as_percent_of_their_mean_size": null}}}, {"quantity": "the highest climb to pass the defect, in the harder direction, less the clean wall's barrier, in eV", "methods_and_checks": ["Plane-wave PAW DFT at 0 K in the DFT code. The structures are r²SCAN+rVV10's, and the other methods are single points on those, scaled to their own lattices. These barriers are for a periodic cell, and none has been checked against a measurement. In AlN eight defects' effects on one changed by 100% of their mean size, on average, in a cell of twice the area. The wall was held flat, so that all the rows of atoms in one plane reverse together. A wall that moves row by row meets lower barriers."], "members": [{"member": "−2%", "r²SCAN+rVV10": 0.071, "r²SCAN": 0.069, "PBEsol": 0.076, "LDA": 0.072, "HSE06": 0.069}, {"member": "0%", "r²SCAN+rVV10": 0.082, "r²SCAN": 0.081, "PBEsol": 0.088, "LDA": 0.087, "HSE06": 0.084}, {"member": "+2%", "r²SCAN+rVV10": 0.116, "r²SCAN": 0.108, "PBEsol": 0.116, "LDA": 0.123, "HSE06": 0.123}, {"member": "+4%", "r²SCAN+rVV10": 0.147, "r²SCAN": 0.141, "PBEsol": 0.142, "LDA": 0.149, "HSE06": 0.153}], "agreement": {"margin": 0.02, "all methods": {"on_each_member's_sign": {"agree": 4, "disagree": 0}, "on_each_pair's_order": {"agree": 5, "disagree": 0, "too_close_to_tell": 1}}, "r²SCAN against r²SCAN+rVV10": {"on_each_member's_sign": {"agree": 4, "disagree": 0}, "on_each_pair's_order": {"agree": 5, "disagree": 0, "too_close_to_tell": 1}, "mean_difference": -0.00425, "mean_absolute_difference_as_percent_of_the_mean_size": 4.1, "mean_absolute_difference_in_changes_between_members_as_percent_of_their_mean_size": 9.5}, "PBEsol against r²SCAN+rVV10": {"on_each_member's_sign": {"agree": 4, "disagree": 0}, "on_each_pair's_order": {"agree": 5, "disagree": 0, "too_close_to_tell": 1}, "mean_difference": 0.0015, "mean_absolute_difference_as_percent_of_the_mean_size": 3.8, "mean_absolute_difference_in_changes_between_members_as_percent_of_their_mean_size": 14.5}, "LDA against r²SCAN+rVV10": {"on_each_member's_sign": {"agree": 4, "disagree": 0}, "on_each_pair's_order": {"agree": 5, "disagree": 0, "too_close_to_tell": 1}, "mean_difference": 0.00375, "mean_absolute_difference_as_percent_of_the_mean_size": 3.6, "mean_absolute_difference_in_changes_between_members_as_percent_of_their_mean_size": 8.0}, "HSE06 against r²SCAN+rVV10": {"on_each_member's_sign": {"agree": 4, "disagree": 0}, "on_each_pair's_order": {"agree": 5, "disagree": 0, "too_close_to_tell": 1}, "mean_difference": 0.00325, "mean_absolute_difference_as_percent_of_the_mean_size": 4.1, "mean_absolute_difference_in_changes_between_members_as_percent_of_their_mean_size": 11.8}}}]}